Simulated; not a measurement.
{"reaction": "Cu(acac)2 + SiH3N(CH3)2 → Cu(N(CH3)2)(acac) + SiH3OC(CH3)(CHC(CH3)(O))", "what": "Exchange of ligands in the gas: acac on Cu changes places with N(CH3)2 on the Si of SiH3N(CH3)2.", "abbreviations": {"acac": "acetylacetonate, C5H7O2"}, "about": "One reaction of two uncharged molecules in the gas. The first is a precursor for atomic layer or chemical vapour deposition, a fragment of one or the product of its earlier exchanges, and the other a co-reactant, etchant, by-product or radical that it may meet. Such reactions run where doses overlap, and are only analogues of those on a surface. The reaction was listed by rule, so the same pair may react faster in another way, and its molecules may never have been made. Each is taken as a monomer, though some, such as BH3 and many of Al's, dimerise. Formulas show which atoms are joined, and no multiple bonds.", "method": {"program": "PySCF 2.15.1, in Gaussian basis sets with density fitting. Elements beyond Kr have scalar-relativistic core potentials, and lighter ones no relativity.", "search": "The learned potential OrbMol-v2 searched each molecule's shapes, conformers and spins. It sought the path from random guesses with the bonds half made, and by drawing the free molecules together, and followed each saddle down on both sides. Isomers of one complex are taken to interconvert freely.", "structures": "The lowest few forms of each molecule and the lowest path's saddles were relaxed in ωB97X-D3(BJ), in def2-TZVP with def2-SVP on C and H. So were that path's intermediates, and the reactants' complex and the deepest one where the potential binds them by over 34 kJ/mol, in one whole spin. That functional also gave the harmonic vibrations (by finite differences), the dipoles, the Mayer bond orders and the Hirshfeld charges, whose free atoms are spherical, spin-restricted Hartree–Fock ones.", "energies": "Single points on those structures in def2-TZVPD, with no counterpoise correction. ωB97M-V is the main method, and each molecule has the spin that is lowest in it. Open shells are unrestricted, and so is a singlet saddle, pair's complex or molecule with a partly filled d shell, where ωB97X-D3(BJ) finds that lower. Those states were tested for stability only in that functional, from which the others start. The d⁰ molecules of Cr, Ru and Os were tested too, unless a doubt says otherwise, but are taken as open shells only where all four functionals prefer that by 8 kJ/mol or more, since exact exchange favours it. Other singlet molecules are restricted and untested. r²SCAN has no exact exchange, and usually puts barriers too low. Spin–orbit coupling is left out, but for the levels of free O, OH and halogen atoms, which are from separate first-order PBE0 runs in our DFT code.", "thermal_terms": "Ideal gases at 1 bar, of rigid rotors with unscaled harmonic vibrations, each in one conformer. The entropy of modes under about 100 cm⁻¹ is damped by Grimme's formula. All the methods share these terms.", "rates": "Transition-state theory from the free reactants over each saddle, with Eckart's tunnelling. That is in series with their meeting, as hard spheres 5 Å across, and with the products' parting, by detailed balance with such a meeting (or for a single product, with its falling apart at kT/h). They're forward rates, in the limit of high pressure, with any complex in a steady state. An error of 10 kJ/mol changes one eightfold at 300 °C. The shared entropies' error can be tenfold too, and isn't in the spread."}, "known_errors": ["Against measurements on small molecules, ωB97M-V missed three of our five marks. Its reaction enthalpies are off by 7 kJ/mol on average (8%) in 27 cases with no transition metal, which passed, and by 20 (24%) in 14 with one, which missed. Its 16 rates of abstraction are off threefold on average, which passed. Its 12 other rates are off twentyfold, and their changes between like cases by 106%, which missed. The worst are its only two of transition metals: Ti(NMe2)4 with NH3 is ten million times too slow, for no known reason, and Fe(CO)4 with H2, which changes spin, 20,000 times too fast. Its 20 activation energies are off by 7 kJ/mol (42%), which missed. In that order CCSD(T), which lacks that Ti case, is off by 6%, 16%, elevenfold, eightfold and 21%. Four more cases have no calculated rate. Nearly all the rates are of silanes and germanes, and none is of Mo, W, Ru, Rh or Ir, nor of an exchange between centres, a silylation, an addition to an oxo or a transfer of O.", "In 47 random cases with a rate, most of them small, a separate search from other random starts gave one over ten times higher in 1 (2%), by 300,000 times, and over ten times lower in 2.", "DFT refines only the potential's lowest saddle for a stage, unless that fails. "], "molecules": {"Cu(acac)2": {"spin": "doublet", "reacting_bonds": ["Cu–O 1.92 Å, order 0.58; summed over that group's 2 donor atoms, 1.16"], "charges_e": ["Cu +0.65"], "dipole_D": 0.0, "symmetry_number": 4}, "SiH3N(CH3)2": {"spin": "singlet", "reacting_bonds": ["Si–N 1.72 Å, order 1.11"], "charges_e": ["Si +0.34"], "dipole_D": 1.06, "symmetry_number": 1}, "Cu(N(CH3)2)(acac)": {"spin": "doublet", "reacting_bonds": ["Cu–N 1.81 Å, order 1.02"], "charges_e": ["Cu +0.49"], "dipole_D": 0.32, "symmetry_number": 2}, "SiH3OC(CH3)(CHC(CH3)(O))": {"spin": "singlet", "reacting_bonds": ["Si–O 1.70 Å, order 0.90; summed over that group's 2 donor atoms, 1.13"], "charges_e": ["Si +0.35"], "dipole_D": 3.84, "symmetry_number": 1}}, "reaction_enthalpy_at_298_K_kJ_mol": {"ωB97M-V": 95.1, "PW6B95-D3(BJ)": 90.2, "PBE0-D3(BJ)": 93.1, "r²SCAN-D4": 86.7, "range": "8.4 kJ/mol, 9% of their mean size", "signs": "agree"}, "of_which_zero_point_kJ_mol": -1.6, "reaction_entropy_at_298_K_J_mol_K": 20.4, "ωB97M-V_reaction_free_energy_at_1_bar_kJ_mol": {"100 °C": 87.8, "200 °C": 86.1, "300 °C": 84.4, "400 °C": 82.8}, "paths": [{"whole_spin": "doublet", "tries": 208, "path": "The lowest found. A lower one may exist.", "stages": [{"saddle_between": "the reactants' complex and the products' complex, by descents on the potential, whose saddle is like this one", "imaginary_mode_cm-1": "61i", "enthalpy_over_the_free_reactants_at_298_K_kJ_mol": {"ωB97M-V": 67.3, "PW6B95-D3(BJ)": 66.0, "PBE0-D3(BJ)": 72.8, "r²SCAN-D4": 62.0, "range": "10.8 kJ/mol, 16% of their mean size", "signs": "agree"}, "of_which_zero_point_kJ_mol": 2.3, "entropy_at_298_K_J_mol_K": -188.8, "parting": ["Cu–O 2.37 Å, order 0.13; summed over that group's 2 donor atoms, 0.17", "Si–N 2.72 Å, order 0.15"], "forming": ["Cu–N 1.83 Å, order 0.89", "Si–O 1.68 Å, order 0.94"], "charge_on_the_first_reactants_atoms_e": 0.05, "spin_on_them": 0.64, "structure_Å": "Cu 0.00 0.00 0.00; C -1.07 0.47 4.44; H -0.63 -0.22 5.17; H -0.37 1.31 4.30; H -2.01 0.87 4.85; C -1.31 -0.21 3.12; O -0.26 -0.78 2.53; C -2.54 -0.24 2.55; H -3.37 0.19 3.13; C -2.87 -0.75 1.22; C -4.33 -0.73 0.84; H -4.96 -1.17 1.63; H -4.48 -1.28 -0.10; H -4.64 0.31 0.70; O -2.03 -1.14 0.40; C -2.17 1.41 -3.32; H -2.59 0.43 -3.57; H -1.37 1.63 -4.04; H -2.96 2.18 -3.41; C -1.58 1.34 -1.93; O -0.66 0.49 -1.77; C -2.08 2.22 -0.93; H -2.88 2.90 -1.22; C -1.55 2.34 0.37; C -2.10 3.40 1.30; H -2.50 2.91 2.20; H -2.90 4.00 0.83; H -1.28 4.06 1.61; O -0.63 1.62 0.86; C 2.56 -1.19 -0.44; H 2.60 -1.53 -1.49; H 2.87 -0.14 -0.40; H 3.30 -1.79 0.13; N 1.23 -1.35 0.12; C 0.80 -2.73 0.09; H 1.51 -3.38 0.64; H -0.19 -2.83 0.54; H 0.75 -3.12 -0.95; Si 1.40 -0.66 2.74; H 2.00 0.49 2.03; H 2.06 -1.96 2.52; H 1.58 -0.37 4.19"}], "lowest_complexes_found": [{"what": "the reactants' complex", "enthalpy_over_the_free_reactants_at_298_K_kJ_mol": {"ωB97M-V": -49.4, "PW6B95-D3(BJ)": -42.7, "PBE0-D3(BJ)": -41.5, "r²SCAN-D4": -43.0, "range": "7.9 kJ/mol, 18% of their mean size", "signs": "agree"}, "entropy_at_298_K_J_mol_K": -179.1, "parting": ["Cu–O 1.95 Å, order 0.56; summed over that group's 2 donor atoms, 1.11", "Si–N 1.75 Å, order 0.98"], "forming": ["Cu–N 2.40 Å, order 0.14", "Si–O 3.12 Å, order 0.02"], "charge_on_the_first_reactants_atoms_e": -0.01, "spin_on_them": 1.0}]}], "rates": {"°C": [100, 200, 300, 400], "log10_rate_constant_cm3_per_molecule_and_s": {"ωB97M-V": [-25.8, -23.7, -22.3, -21.3], "PW6B95-D3(BJ)": [-25.6, -23.5, -22.2, -21.2], "PBE0-D3(BJ)": [-26.6, -24.3, -22.8, -21.7], "r²SCAN-D4": [-25.0, -23.1, -21.8, -20.9], "range": [1.6, 1.2, 1.0, 0.8]}, "ωB97M-V_log10_chance_per_collision": [-16.2, -14.2, -12.8, -11.9], "ωB97M-V_limited_at_300_°C_by": "a saddle", "ωB97M-V_tunnelling_factor_at_the_highest_saddle": [1.0, 1.0, 1.0, 1.0]}, "run_times": ["search over shapes, conformers and spins, with the learned potential OrbMol-v2 (29 atoms): 70 s on 16 vCPUs (Intel Xeon).", "ωB97X-D3(BJ) relaxations and vibrations, and single points in four functionals, in PySCF, 2 runs (24 to 29 atoms): 2,869 to 5,651 s each on 16 vCPUs (AMD EPYC).", "search over shapes, conformers and spins, with the learned potential OrbMol-v2, 3 runs (13 to 24 atoms): 20 to 99 s each on 4 vCPUs (AMD EPYC).", "ωB97X-D3(BJ) relaxations and vibrations, and single points in four functionals, in PySCF (13 atoms): 245 s on 4 vCPUs (AMD EPYC).", "ωB97X-D3(BJ) relaxations and vibrations, and single points in four functionals, in PySCF (18 atoms): 952 s on 8 vCPUs (AMD EPYC).", "search for a reaction's path, with the learned potential OrbMol-v2, 2 runs (42 atoms): 3,661 to 4,106 s each on 16 vCPUs (AMD EPYC).", "ωB97X-D3(BJ) saddle search and vibrations, and single points in four functionals, in PySCF (42 atoms): 21,772 s on 32 vCPUs (Intel Xeon).", "ωB97X-D3(BJ) relaxation of a complex, its vibrations, and single points in four functionals, in PySCF (42 atoms): 18,223 s on 32 vCPUs (AMD EPYC)."]}